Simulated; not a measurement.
{"series": "Adsorption of the compounds SiX4 on bare rutile TiO₂(110)", "what_changes": "the ligands", "about": "These values are gathered from the members' own records, and the series may have further members that aren't given here. A pair of members is compared in the methods that have both. The methods disagree on it if two put it in opposite orders, each by more than any stated margin, and it's otherwise too close to tell if one is within that margin. Signs are counted likewise. A percentage is null where the mean size is within the margin. Agreement between methods doesn't show that they're right.", "quantities": [{"quantity": "adsorption energy, in eV", "methods_and_checks": ["Plane-wave PAW DFT, with one adsorbate in a periodic slab's cell. A learned potential proposed the poses, r²SCAN+rVV10 relaxed the best, and the other functionals took its lowest structure, which they relaxed again on metals and left as it was elsewhere, so another form may be lower in them. Each value is for the lowest structure found in which the adsorbate stays whole, counted from the clean slab and the free adsorbate, and is negative for binding. A member that reacted in every start, or in effect in its lowest structure, is missing. Reactions weren't searched for and no barrier was calculated, so a member with no remark on a lower product may be only metastable too. Members can also differ in their cell, as each one's coverage shows, and unlike surfaces in their slab's thickness and in how fully they're ended."], "members": [{"member": "SiH4", "note": "0.9 per nm²; H partly bonded to the surface's Ti at 2.39 Å; the search also met a lower product of a reaction, at -1.47 eV in r²SCAN+rVV10; that product may have a partly filled band, so its energy may depend more than usual on the coverage; its class is unchecked against measurements; its own record has a doubt", "r²SCAN+rVV10": -0.48, "rev-vdW-DF2": -0.4, "RPBE-D3": -0.44, "HSE06-D3": -0.57, "ωB97M-V": -0.51}, {"member": "SiF4", "note": "0.9 per nm²; F bonded to the surface's Ti at 2.44 Å; the search also met a lower product of a reaction, at -1.63 eV in r²SCAN+rVV10; its class is unchecked against measurements", "r²SCAN+rVV10": -0.71, "rev-vdW-DF2": -0.48, "RPBE-D3": -0.41, "HSE06-D3": -0.66, "ωB97M-V": -0.69}, {"member": "SiCl4", "note": "0.9 per nm²; Cl bonded to the surface's Ti at 2.95 Å; the search also met a lower product of a reaction, at -2.05 eV in r²SCAN+rVV10; its class is unchecked against measurements", "r²SCAN+rVV10": -0.73, "rev-vdW-DF2": -0.58, "RPBE-D3": -0.57, "HSE06-D3": -0.93, "ωB97M-V": -0.79}, {"member": "SiMe4", "note": "0.9 per nm²; C partly bonded to the surface's Ti at 2.95 Å; its class is unchecked against measurements", "r²SCAN+rVV10": -0.81, "rev-vdW-DF2": -0.65, "RPBE-D3": -0.82, "HSE06-D3": -0.98, "ωB97M-V": -0.87}, {"member": "Si(OEt)4", "note": "0.9 per nm²; O bonded to the surface's Ti at 2.27 Å; the search also met a lower product of a reaction, at -2.82 eV in r²SCAN+rVV10; its class is unchecked against measurements", "r²SCAN+rVV10": -2.14, "rev-vdW-DF2": -1.8, "RPBE-D3": -1.92, "HSE06-D3": -2.35, "ωB97M-V": -2.32}], "agreement": {"margin": 0.05, "all methods": {"on_each_member's_sign": {"agree": 5, "disagree": 0}, "on_each_pair's_order": {"agree": 7, "disagree": 0, "too_close_to_tell": 3}}, "rev-vdW-DF2 against r²SCAN+rVV10": {"on_each_member's_sign": {"agree": 5, "disagree": 0}, "on_each_pair's_order": {"agree": 9, "disagree": 0, "too_close_to_tell": 1}, "mean_difference": 0.192, "mean_absolute_difference_as_percent_of_the_mean_size": 19.7, "mean_absolute_difference_in_changes_between_members_as_percent_of_their_mean_size": 17.5}, "RPBE-D3 against r²SCAN+rVV10": {"on_each_member's_sign": {"agree": 5, "disagree": 0}, "on_each_pair's_order": {"agree": 8, "disagree": 0, "too_close_to_tell": 2}, "mean_difference": 0.142, "mean_absolute_difference_as_percent_of_the_mean_size": 15.0, "mean_absolute_difference_in_changes_between_members_as_percent_of_their_mean_size": 23.4}, "HSE06-D3 against r²SCAN+rVV10": {"on_each_member's_sign": {"agree": 5, "disagree": 0}, "on_each_pair's_order": {"agree": 8, "disagree": 0, "too_close_to_tell": 2}, "mean_difference": -0.124, "mean_absolute_difference_as_percent_of_the_mean_size": 14.8, "mean_absolute_difference_in_changes_between_members_as_percent_of_their_mean_size": 18.4}, "ωB97M-V against r²SCAN+rVV10": {"on_each_member's_sign": {"agree": 5, "disagree": 0}, "on_each_pair's_order": {"agree": 9, "disagree": 0, "too_close_to_tell": 1}, "mean_difference": -0.062, "mean_absolute_difference_as_percent_of_the_mean_size": 7.2, "mean_absolute_difference_in_changes_between_members_as_percent_of_their_mean_size": 12.6}}}]}